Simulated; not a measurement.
{"series": "Interstitials diffusing along the coincidence interface of Pnma NiSi(010) with Ta-terminated WC-type TaN(0001)", "what_changes": "the moving element", "about": "These values are gathered from the members' own records, and the series may have further members that aren't given here. A pair of members is compared in the methods that have both. The methods disagree on it if two put it in opposite orders, each by more than any stated margin, and it's otherwise too close to tell if one is within that margin. Signs are counted likewise. A percentage is null where the mean size is within the margin. Agreement between methods doesn't show that they're right.", "quantities": [{"quantity": "migration barrier in the easiest direction, in eV", "methods_and_checks": ["r²SCAN forms and saddles in the DFT code, from a learned potential's search, with the other methods as single points on those structures, scaled to their own lattices. They're at 0 K, with one defect in a small periodic cell. Each migration barrier counts from the lowest state in its own cell, so an interface that binds the mover can have a higher one than the crystal and still carry more. A migration barrier leaves out the cost of forming the defect. Antisites weren't sought beside a guest, while one of the host's own defects stands for any small group that was found with that atom less or more. Guests weren't tried inside the liner or cap. This sort missed its lab check, of activation energies along wires' interfaces. Differences between liners or caps were off by 0.39 eV, or 128% of their measured size. Real liners and caps are often amorphous, and ours are crystals. The clean interface already has Si near a site of the crystal's Ni (1.1 Å from the plane). Sites here are named by their atoms in the clean cell. So a guest or vacancy in such an atom's place is really on the other sublattice, and its binding includes that antisite's removal, while the other element in its place restores the crystal's order."], "members": [{"member": "H as an interstitial", "r²SCAN": 1.19, "PBEsol": 1.14, "RPBE": 1.09}, {"member": "C as an interstitial", "note": "For C as an interstitial, at the interface: its lowest form also has Ni and Si of the clean cell over 0.7 Å from any site, as when the guest pushes an atom aside or takes its place, or the other material flexes.", "r²SCAN": 1.69, "PBEsol": 1.58, "RPBE": 1.55}, {"member": "N as an interstitial", "r²SCAN": 2.19, "PBEsol": 2.04, "RPBE": 2.08}, {"member": "O as an interstitial", "r²SCAN": 2.6, "PBEsol": 2.42, "RPBE": 2.34}, {"member": "the Si interstitial", "note": "At the interface its lowest form is Si on Ni and what that has displaced, which in r²SCAN is 0.62 eV under the lowest listed one with no antisite. In the perfect crystal its lowest form is Si on Ni and what that has displaced, which in r²SCAN is 0.69 eV under the lowest listed one with no antisite. For the Si interstitial, at the interface: in this narrow cell it can travel through its periodic image, by a closed row of displaced atoms or by leaving a part of itself behind, which is no lone defect's route. Such forms, and the hops whose proposed paths do so, were set aside, though one such form lies 0.07 eV lower in r²SCAN, at the relaxations' settings. For the Si interstitial, at the interface: its lowest form has an atom on another element's site, and might come apart. For the Si interstitial, at the interface: its route along [100] passes a form with an atom on another element's site, and such routes weren't sought systematically.", "r²SCAN": 1.54, "PBEsol": 1.62, "RPBE": 1.43}, {"member": "the Ni interstitial", "note": "At the interface its lowest form is Ni on Si and what that has displaced, which in r²SCAN is 0.46 eV under the lowest listed one with no antisite. For the Ni interstitial, at the interface: its lowest form has an atom on another element's site, and might come apart. For the Ni interstitial, at the interface: its route along [100] passes a form with an atom on another element's site, and such routes weren't sought systematically.", "r²SCAN": 1.8, "PBEsol": 1.71, "RPBE": 1.57}], "agreement": {"margin": 0.05, "all methods": {"on_each_member's_sign": {"agree": 6, "disagree": 0}, "on_each_pair's_order": {"agree": 13, "disagree": 0, "too_close_to_tell": 2}}, "PBEsol against r²SCAN": {"on_each_member's_sign": {"agree": 6, "disagree": 0}, "on_each_pair's_order": {"agree": 14, "disagree": 0, "too_close_to_tell": 1}, "mean_difference": -0.0833, "mean_absolute_difference_as_percent_of_the_mean_size": 6.0, "mean_absolute_difference_in_changes_between_members_as_percent_of_their_mean_size": 17.8}, "RPBE against r²SCAN": {"on_each_member's_sign": {"agree": 6, "disagree": 0}, "on_each_pair's_order": {"agree": 14, "disagree": 0, "too_close_to_tell": 1}, "mean_difference": -0.158, "mean_absolute_difference_as_percent_of_the_mean_size": 8.6, "mean_absolute_difference_in_changes_between_members_as_percent_of_their_mean_size": 13.1}}}, {"quantity": "segregation energy of the lowest state, in eV (negative where it's bound)", "methods_and_checks": ["r²SCAN forms and saddles in the DFT code, from a learned potential's search, with the other methods as single points on those structures, scaled to their own lattices. They're at 0 K, with one defect in a small periodic cell. Each migration barrier counts from the lowest state in its own cell, so an interface that binds the mover can have a higher one than the crystal and still carry more. A migration barrier leaves out the cost of forming the defect. Antisites weren't sought beside a guest, while one of the host's own defects stands for any small group that was found with that atom less or more. Guests weren't tried inside the liner or cap. This sort missed its lab check, of activation energies along wires' interfaces. Differences between liners or caps were off by 0.39 eV, or 128% of their measured size. Real liners and caps are often amorphous, and ours are crystals. The clean interface already has Si near a site of the crystal's Ni (1.1 Å from the plane). Sites here are named by their atoms in the clean cell. So a guest or vacancy in such an atom's place is really on the other sublattice, and its binding includes that antisite's removal, while the other element in its place restores the crystal's order."], "members": [{"member": "H as an interstitial", "r²SCAN": -1.28, "PBEsol": -1.21, "RPBE": -1.19}, {"member": "C as an interstitial", "note": "For C as an interstitial, at the interface: its lowest form also has Ni and Si of the clean cell over 0.7 Å from any site, as when the guest pushes an atom aside or takes its place, or the other material flexes.", "r²SCAN": -2.41, "PBEsol": -2.44, "RPBE": -2.29}, {"member": "N as an interstitial", "r²SCAN": -2.99, "PBEsol": -2.97, "RPBE": -2.94}, {"member": "O as an interstitial", "note": "For O as an interstitial, in the perfect crystal: its lowest form also has Ni of the clean cell over 0.7 Å from any site, as when the guest pushes an atom aside or takes its place. Its routes don't pass that form, so its barriers assume equilibrium between the forms, and leaving it may take more.", "r²SCAN": -3.15, "PBEsol": -3.05, "RPBE": -2.9}, {"member": "the Si interstitial", "note": "At the interface its lowest form is Si on Ni and what that has displaced, which in r²SCAN is 0.62 eV under the lowest listed one with no antisite. In the perfect crystal its lowest form is Si on Ni and what that has displaced, which in r²SCAN is 0.69 eV under the lowest listed one with no antisite. For the Si interstitial, at the interface: in this narrow cell it can travel through its periodic image, by a closed row of displaced atoms or by leaving a part of itself behind, which is no lone defect's route. Such forms, and the hops whose proposed paths do so, were set aside, though one such form lies 0.07 eV lower in r²SCAN, at the relaxations' settings. For the Si interstitial, at the interface: its lowest form has an atom on another element's site, and might come apart. For the Si interstitial, at the interface: its route along [100] passes a form with an atom on another element's site, and such routes weren't sought systematically. For the Si interstitial, in the perfect crystal: its lowest form has an atom on another element's site, and might come apart.", "r²SCAN": -2.6, "PBEsol": -2.62, "RPBE": -2.37}, {"member": "the Ni interstitial", "note": "At the interface its lowest form is Ni on Si and what that has displaced, which in r²SCAN is 0.46 eV under the lowest listed one with no antisite. For the Ni interstitial, at the interface: its lowest form has an atom on another element's site, and might come apart. For the Ni interstitial, at the interface: its route along [100] passes a form with an atom on another element's site, and such routes weren't sought systematically. For the Ni interstitial, in the perfect crystal: its route in any direction passes a form with an atom on another element's site, and such routes weren't sought systematically.", "r²SCAN": -1.27, "PBEsol": -1.15, "RPBE": -1.22}], "agreement": {"margin": 0.05, "all methods": {"on_each_member's_sign": {"agree": 6, "disagree": 0}, "on_each_pair's_order": {"agree": 13, "disagree": 0, "too_close_to_tell": 2}}, "PBEsol against r²SCAN": {"on_each_member's_sign": {"agree": 6, "disagree": 0}, "on_each_pair's_order": {"agree": 14, "disagree": 0, "too_close_to_tell": 1}, "mean_difference": 0.0433, "mean_absolute_difference_as_percent_of_the_mean_size": 2.6, "mean_absolute_difference_in_changes_between_members_as_percent_of_their_mean_size": 7.9}, "RPBE against r²SCAN": {"on_each_member's_sign": {"agree": 6, "disagree": 0}, "on_each_pair's_order": {"agree": 13, "disagree": 0, "too_close_to_tell": 2}, "mean_difference": 0.132, "mean_absolute_difference_as_percent_of_the_mean_size": 5.8, "mean_absolute_difference_in_changes_between_members_as_percent_of_their_mean_size": 10.7}}}, {"quantity": "migration barrier in the easiest direction less the perfect crystal's, in eV", "methods_and_checks": ["r²SCAN forms and saddles in the DFT code, from a learned potential's search, with the other methods as single points on those structures, scaled to their own lattices. They're at 0 K, with one defect in a small periodic cell. Each migration barrier counts from the lowest state in its own cell, so an interface that binds the mover can have a higher one than the crystal and still carry more. A migration barrier leaves out the cost of forming the defect. Antisites weren't sought beside a guest, while one of the host's own defects stands for any small group that was found with that atom less or more. Guests weren't tried inside the liner or cap. This sort missed its lab check, of activation energies along wires' interfaces. Differences between liners or caps were off by 0.39 eV, or 128% of their measured size. Real liners and caps are often amorphous, and ours are crystals. The clean interface already has Si near a site of the crystal's Ni (1.1 Å from the plane). Sites here are named by their atoms in the clean cell. So a guest or vacancy in such an atom's place is really on the other sublattice, and its binding includes that antisite's removal, while the other element in its place restores the crystal's order."], "members": [{"member": "H as an interstitial", "r²SCAN": 0.92, "PBEsol": 0.81, "RPBE": 0.83}, {"member": "C as an interstitial", "note": "For C as an interstitial, at the interface: its lowest form also has Ni and Si of the clean cell over 0.7 Å from any site, as when the guest pushes an atom aside or takes its place, or the other material flexes.", "r²SCAN": 0.67, "PBEsol": 0.64, "RPBE": 0.65}, {"member": "N as an interstitial", "r²SCAN": 1.3, "PBEsol": 1.3, "RPBE": 1.34}, {"member": "O as an interstitial", "note": "For O as an interstitial, in the perfect crystal: its lowest form also has Ni of the clean cell over 0.7 Å from any site, as when the guest pushes an atom aside or takes its place. Its routes don't pass that form, so its barriers assume equilibrium between the forms, and leaving it may take more.", "r²SCAN": 2.03, "PBEsol": 1.87, "RPBE": 1.84}, {"member": "the Si interstitial", "note": "At the interface its lowest form is Si on Ni and what that has displaced, which in r²SCAN is 0.62 eV under the lowest listed one with no antisite. In the perfect crystal its lowest form is Si on Ni and what that has displaced, which in r²SCAN is 0.69 eV under the lowest listed one with no antisite. For the Si interstitial, at the interface: in this narrow cell it can travel through its periodic image, by a closed row of displaced atoms or by leaving a part of itself behind, which is no lone defect's route. Such forms, and the hops whose proposed paths do so, were set aside, though one such form lies 0.07 eV lower in r²SCAN, at the relaxations' settings. For the Si interstitial, at the interface: its lowest form has an atom on another element's site, and might come apart. For the Si interstitial, at the interface: its route along [100] passes a form with an atom on another element's site, and such routes weren't sought systematically. For the Si interstitial, in the perfect crystal: its lowest form has an atom on another element's site, and might come apart.", "r²SCAN": 0.39, "PBEsol": 0.49, "RPBE": 0.38}, {"member": "the Ni interstitial", "note": "At the interface its lowest form is Ni on Si and what that has displaced, which in r²SCAN is 0.46 eV under the lowest listed one with no antisite. For the Ni interstitial, at the interface: its lowest form has an atom on another element's site, and might come apart. For the Ni interstitial, at the interface: its route along [100] passes a form with an atom on another element's site, and such routes weren't sought systematically. For the Ni interstitial, in the perfect crystal: its route in any direction passes a form with an atom on another element's site, and such routes weren't sought systematically.", "r²SCAN": -0.26, "PBEsol": -0.31, "RPBE": -0.3}], "agreement": {"margin": 0.05, "all methods": {"on_each_member's_sign": {"agree": 6, "disagree": 0}, "on_each_pair's_order": {"agree": 15, "disagree": 0}}, "PBEsol against r²SCAN": {"on_each_member's_sign": {"agree": 6, "disagree": 0}, "on_each_pair's_order": {"agree": 15, "disagree": 0}, "mean_difference": -0.0417, "mean_absolute_difference_as_percent_of_the_mean_size": 8.1, "mean_absolute_difference_in_changes_between_members_as_percent_of_their_mean_size": 11.4}, "RPBE against r²SCAN": {"on_each_member's_sign": {"agree": 6, "disagree": 0}, "on_each_pair's_order": {"agree": 15, "disagree": 0}, "mean_difference": -0.0517, "mean_absolute_difference_as_percent_of_the_mean_size": 7.0, "mean_absolute_difference_in_changes_between_members_as_percent_of_their_mean_size": 9.8}}}, {"quantity": "activation energy of that mover's dilute flux in the easiest direction less the perfect crystal's, in eV (with the segregation energy counted)", "methods_and_checks": ["r²SCAN forms and saddles in the DFT code, from a learned potential's search, with the other methods as single points on those structures, scaled to their own lattices. They're at 0 K, with one defect in a small periodic cell. Each migration barrier counts from the lowest state in its own cell, so an interface that binds the mover can have a higher one than the crystal and still carry more. A migration barrier leaves out the cost of forming the defect. Antisites weren't sought beside a guest, while one of the host's own defects stands for any small group that was found with that atom less or more. Guests weren't tried inside the liner or cap. This sort missed its lab check, of activation energies along wires' interfaces. Differences between liners or caps were off by 0.39 eV, or 128% of their measured size. Real liners and caps are often amorphous, and ours are crystals. The clean interface already has Si near a site of the crystal's Ni (1.1 Å from the plane). Sites here are named by their atoms in the clean cell. So a guest or vacancy in such an atom's place is really on the other sublattice, and its binding includes that antisite's removal, while the other element in its place restores the crystal's order."], "members": [{"member": "H as an interstitial", "r²SCAN": -0.36, "PBEsol": -0.4, "RPBE": -0.37}, {"member": "C as an interstitial", "note": "For C as an interstitial, at the interface: its lowest form also has Ni and Si of the clean cell over 0.7 Å from any site, as when the guest pushes an atom aside or takes its place, or the other material flexes.", "r²SCAN": -1.74, "PBEsol": -1.8, "RPBE": -1.63}, {"member": "N as an interstitial", "r²SCAN": -1.69, "PBEsol": -1.67, "RPBE": -1.59}, {"member": "O as an interstitial", "note": "For O as an interstitial, in the perfect crystal: its lowest form also has Ni of the clean cell over 0.7 Å from any site, as when the guest pushes an atom aside or takes its place. Its routes don't pass that form, so its barriers assume equilibrium between the forms, and leaving it may take more.", "r²SCAN": -1.12, "PBEsol": -1.19, "RPBE": -1.06}, {"member": "the Si interstitial", "note": "At the interface its lowest form is Si on Ni and what that has displaced, which in r²SCAN is 0.62 eV under the lowest listed one with no antisite. In the perfect crystal its lowest form is Si on Ni and what that has displaced, which in r²SCAN is 0.69 eV under the lowest listed one with no antisite. For the Si interstitial, at the interface: in this narrow cell it can travel through its periodic image, by a closed row of displaced atoms or by leaving a part of itself behind, which is no lone defect's route. Such forms, and the hops whose proposed paths do so, were set aside, though one such form lies 0.07 eV lower in r²SCAN, at the relaxations' settings. For the Si interstitial, at the interface: its lowest form has an atom on another element's site, and might come apart. For the Si interstitial, at the interface: its route along [100] passes a form with an atom on another element's site, and such routes weren't sought systematically. For the Si interstitial, in the perfect crystal: its lowest form has an atom on another element's site, and might come apart.", "r²SCAN": -2.21, "PBEsol": -2.13, "RPBE": -1.99}, {"member": "the Ni interstitial", "note": "At the interface its lowest form is Ni on Si and what that has displaced, which in r²SCAN is 0.46 eV under the lowest listed one with no antisite. For the Ni interstitial, at the interface: its lowest form has an atom on another element's site, and might come apart. For the Ni interstitial, at the interface: its route along [100] passes a form with an atom on another element's site, and such routes weren't sought systematically. For the Ni interstitial, in the perfect crystal: its route in any direction passes a form with an atom on another element's site, and such routes weren't sought systematically.", "r²SCAN": -1.53, "PBEsol": -1.47, "RPBE": -1.52}], "agreement": {"margin": 0.05, "all methods": {"on_each_member's_sign": {"agree": 6, "disagree": 0}, "on_each_pair's_order": {"agree": 14, "disagree": 0, "too_close_to_tell": 1}}, "PBEsol against r²SCAN": {"on_each_member's_sign": {"agree": 6, "disagree": 0}, "on_each_pair's_order": {"agree": 14, "disagree": 0, "too_close_to_tell": 1}, "mean_difference": -0.00167, "mean_absolute_difference_as_percent_of_the_mean_size": 3.8, "mean_absolute_difference_in_changes_between_members_as_percent_of_their_mean_size": 10.4}, "RPBE against r²SCAN": {"on_each_member's_sign": {"agree": 6, "disagree": 0}, "on_each_pair's_order": {"agree": 14, "disagree": 0, "too_close_to_tell": 1}, "mean_difference": 0.0817, "mean_absolute_difference_as_percent_of_the_mean_size": 5.9, "mean_absolute_difference_in_changes_between_members_as_percent_of_their_mean_size": 13.2}}}]}